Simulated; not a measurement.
{"material": "P2₁ Te₂O₅(001) on Cmc2₁ Si₂N₂O(110)", "family": "junctions of semiconductors and insulators", "design": {"substrate": "Si2N2O", "film": "Te2O5", "fit": 1}, "method": "One abrupt interface between two stoichiometric slabs in vacuum, at 0 K, with the film strained to the substrate. Indices are on the axes of each space group's standard setting. Each crystal was relaxed beforehand in r²SCAN+rVV10 in VASP. The learned potential PET-MAD ranked its faces and endings, and with D3 chose the arrangement, and but for magnetic metals and some other magnets set the film's thinning and inner displacements and each slab's far face, which DFT holds as they are. r²SCAN+rVV10 in our DFT code (PAW, 480 eV, dipole correction) relaxed up to 6 Å on each side of the interface, and the same atoms of each slab alone, for up to three pairs of endings. The values are those of the pair with the highest work of separation less the cost of its two cuts, which is the potential's less what the bare slabs gain in DFT. Band edges are those of the unstrained bulk crystals in HSE06, plus any spin–orbit shift from r²SCAN in VASP, lined up by the atoms' potentials in each slab's middle, and followed to the interface along any field there.", "check_against_measurements": {"summary": "The valence offsets were compared with published measurements on 103 pairs, whatever face was measured, and the conduction offsets on 40, many of them derived from measured gaps. They were 0.91 and 0.93 eV off (root mean square). Half of the valence offsets were within 0.38 eV, but 19 missed by over 1 eV, and the worst by 3.9 eV. Sorted afterwards, those with a face that is said to be made neutral by a partly filled plane, or with a warning of a field, did no better than predicting no change, and those with a gap of over 6 eV were about 1.2 eV off. The work and the dipole are unchecked. About a fifth of the library was added after this comparison: most of its magnets, ordered alloys and semimetals, every crystal of over 24 atoms, and those with Pr, Nd or a noble gas.", "properties": {"valence offset": {"bar": "missed, with a mean error in a change of 0.92 eV, against a bar of 0.35 and 1.76 for predicting no change", "least_change_taken_as_resolved": "0.95 eV"}, "conduction offset": {"bar": "missed, with a mean error in a change of 0.70 eV, against a bar of 0.35 and 1.42 for predicting no change", "least_change_taken_as_resolved": "0.95 eV"}}}, "warnings": ["Nothing tests how far the two crystals would react in time, or whether this interface could be grown. Other faces, endings or oxygen contents can give very different values."], "caution": "Some of these results are doubtful; see the notes after them.", "substrate": {"formula": "Si2N2O", "space_group": "Cmc2_1", "lattice_lengths_A": [8.874, 5.489, 4.849], "face": "(110)", "cells_in_the_ending": 1, "outer_planes_before_relaxing": "SiN, O at 0.6 Å, N at 1.2 Å, Si₂ at 1.6 Å", "on_the_relaxed_bare_face": "each element's outermost atom lies at a depth of 0.0 Å for N, 0.4 Å for Si and 0.5 Å for O", "hse06_gap_eV": 6.65, "r2scan_rvv10_gap_without_spin_orbit_coupling_eV": 5.54, "spin_orbit_coupling_included": false, "bare_ionisation_energy_eV": 7.83, "bare_electron_affinity_eV": 1.18}, "film": {"formula": "Te2O5", "space_group": "P2_1", "lattice_lengths_A": [5.371, 4.681, 7.903], "face": "(001)", "cells_in_the_ending": 1, "outer_planes_before_relaxing": "O, Te at 0.8 Å, O₂ at 2.1 Å, O₂ at 3.0 Å (the cut goes through a plane of O₂, and leaves it partly filled, with O)", "on_the_relaxed_bare_face": "each element's outermost atom lies at a depth of 0.0 Å for O and 1.0 Å for Te", "note": "The lattice lengths are the unstrained crystal's, and the bare levels the strained film's.", "hse06_gap_eV": 3.33, "r2scan_rvv10_gap_without_spin_orbit_coupling_eV": 2.56, "spin_orbit_coupling_included": true, "bare_ionisation_energy_eV": 8.81, "bare_electron_affinity_eV": 5.47}, "fit": "1 cell of Te₂O₅(001) on 1 of Si₂N₂O(110), with [010] along [001], in 25.3 Å² and 82 atoms; the film is strained by +3.6% and −2.9% in the plane and −0.4% along its normal", "values": {"valence_offset_eV": -0.53, "conduction_offset_eV": -3.85, "work_of_separation_J_per_m2": 2.48, "shortest_distance_across_A": 1.64, "interface_dipole_eV": 0.45, "alignment": "staggered (type II), with the lower conduction edge in Te₂O₅ and the higher valence edge in Si₂N₂O"}, "standard_errors": {}, "definitions": {"valence_offset_eV": "The film's valence edge less the substrate's.", "conduction_offset_eV": "The film's conduction edge less the substrate's.", "work_of_separation_J_per_m2": "The energy to part the interface into two relaxed slabs, with the film still strained.", "shortest_distance_across_A": "The shortest distance between an atom of the substrate and one of the film.", "interface_dipole_eV": "How far joining raises the film's levels against the substrate's, from where a common vacuum level puts them."}, "search": ["the learned potential PET-MAD, with D3's dispersion, relaxed 32 placings, and has a work of separation of 2.53 J/m² for this one", "Si₂N₂O ends, before relaxing and in one cell of its face, in SiN, O at 0.6 Å, N at 1.2 Å, Si₂ at 1.6 Å", "Te₂O₅ ends, before relaxing and in one cell of its face, in O, Te at 0.8 Å, O₂ at 2.1 Å, O₂ at 3.0 Å (the cut goes through a plane of O₂, and leaves it partly filled, with O)", "Te₂O₅ is chiral, and the search may have laid it in either hand"], "other_endings": [], "bonding": "shortest distance across 1.64 Å (O–Si, the film's atom first); contacts within 1.17 times their covalent radii and 0.7 Å of both atoms' shortest: O–Si 4.0 per nm² at 1.64 Å, Te–N 4.0 per nm² at 2.21 Å", "structure": {"cell_A": [[4.849, 0.0, 0.0], [0.0, 5.217, 0.0], [0.0, 0.0, 56.0]], "symbols": "N Si O N Si Si N O Si N N Si O N Si Si N O Si N N Si O N Si Si N O Si N N Si O N Si Si N O Si N O Te O O O O Te Te O O O O Te O O Te O O O O Te Te O O O O Te O O Te O O O O Te Te O O O O Te O", "substrate_atoms": 40, "positions_from_the_learned_potential_A": [[0.73, 2.26, 7.28], [2.23, 2.62, 7.7], [2.81, 4.1, 7.81], [3.18, 1.46, 8.44], [0.03, 1.68, 8.68], [2.43, 0.01, 8.96], [0.75, 0.19, 9.25], [0.22, 2.77, 9.92], [4.85, 4.31, 10.37], [3.17, 4.71, 10.43], [0.75, 4.51, 11.91], [2.42, 4.88, 11.97], [2.68, 1.17, 12.5], [3.17, 3.77, 13.06], [4.85, 4.01, 13.38], [2.42, 2.33, 13.62], [0.75, 2.56, 13.93], [0.25, 5.16, 14.49], [4.85, 1.45, 15.03], [3.17, 1.84, 15.09], [0.75, 1.61, 16.57], [2.42, 1.99, 16.64], [2.68, 3.5, 17.17], [3.17, 0.89, 17.73], [4.85, 1.12, 18.05], [2.42, 4.66, 18.29], [0.75, 4.89, 18.6], [0.25, 2.27, 19.16], [4.85, 3.79, 19.7], [3.17, 4.17, 19.76], [0.75, 3.93, 21.22], [2.43, 4.32, 21.32], [2.68, 0.61, 21.84], [3.18, 3.2, 22.39], [0.0, 3.42, 22.69], [2.44, 1.75, 23.0], [0.76, 1.98, 23.23], [0.29, 4.58, 23.79], [4.83, 0.89, 24.29], [3.19, 1.27, 24.46], [3.53, 1.56, 48.72], [4.85, 2.17, 47.67], [3.82, 3.38, 46.51], [4.76, 0.71, 46.38], [2.15, 1.65, 45.39], [1.6, 4.24, 45.34], [3.11, 3.2, 44.75], [0.71, 0.59, 44.63], [4.03, 4.75, 44.04], [4.54, 2.12, 43.99], [2.2, 3.06, 43.07], [1.46, 0.45, 42.88], [2.44, 1.76, 41.68], [0.81, 2.16, 40.88], [3.23, 3.52, 40.77], [0.01, 3.91, 39.97], [3.88, 0.01, 38.77], [4.53, 2.56, 38.62], [1.78, 3.83, 37.78], [1.76, 1.21, 37.74], [3.03, 5.16, 37.11], [0.61, 2.53, 36.95], [4.19, 1.25, 36.31], [4.2, 3.85, 36.28], [2.11, 5.12, 35.43], [1.46, 2.46, 35.29], [2.44, 3.77, 34.08], [0.81, 4.17, 33.29], [3.23, 0.31, 33.18], [0.01, 0.7, 32.38], [3.83, 1.99, 31.14], [4.62, 4.61, 30.99], [2.09, 0.31, 30.01], [1.54, 2.88, 29.96], [3.09, 1.85, 29.4], [0.64, 4.45, 29.29], [3.95, 3.43, 28.71], [4.53, 0.79, 28.64], [2.36, 1.76, 27.56], [1.36, 4.29, 27.56], [2.39, 0.3, 26.34], [0.67, 0.92, 25.77]], "relaxed_positions_A": [[0.73, 2.26, 7.28], [2.23, 2.62, 7.7], [2.81, 4.1, 7.81], [3.18, 1.46, 8.44], [0.03, 1.68, 8.68], [2.43, 0.01, 8.96], [0.75, 0.19, 9.25], [0.22, 2.77, 9.92], [4.85, 4.31, 10.37], [3.17, 4.71, 10.43], [0.75, 4.51, 11.91], [2.42, 4.88, 11.97], [2.68, 1.17, 12.5], [3.17, 3.77, 13.06], [4.85, 4.01, 13.38], [2.42, 2.33, 13.62], [0.75, 2.56, 13.93], [0.25, 5.16, 14.49], [4.85, 1.45, 15.03], [3.17, 1.84, 15.09], [0.75, 1.61, 16.57], [2.42, 1.99, 16.64], [2.68, 3.5, 17.17], [3.17, 0.89, 17.73], [4.85, 1.12, 18.05], [2.42, 4.66, 18.29], [0.75, 4.89, 18.6], [0.25, 2.27, 19.16], [4.85, 3.78, 19.69], [3.17, 4.17, 19.77], [0.75, 3.94, 21.23], [2.42, 4.33, 21.32], [2.68, 0.62, 21.86], [3.17, 3.22, 22.42], [0.0, 3.44, 22.7], [2.43, 1.76, 23.0], [0.74, 1.99, 23.25], [0.3, 4.58, 23.81], [4.83, 0.88, 24.3], [3.18, 1.26, 24.48], [3.54, 1.53, 48.64], [4.86, 2.13, 47.6], [3.84, 3.34, 46.43], [4.77, 0.67, 46.31], [2.17, 1.62, 45.32], [1.61, 4.21, 45.27], [3.13, 3.17, 44.68], [0.72, 0.55, 44.56], [4.05, 4.71, 43.96], [4.55, 2.09, 43.92], [2.22, 3.03, 42.99], [1.47, 0.42, 42.81], [2.45, 1.73, 41.6], [0.82, 2.12, 40.81], [3.24, 3.49, 40.7], [0.02, 3.87, 39.9], [3.9, -0.03, 38.69], [4.55, 2.53, 38.55], [1.79, 3.8, 37.71], [1.78, 1.18, 37.67], [3.05, 5.12, 37.03], [0.62, 2.49, 36.88], [4.2, 1.22, 36.24], [4.22, 3.82, 36.2], [2.13, 5.08, 35.36], [1.47, 2.43, 35.22], [2.45, 3.74, 34.01], [0.82, 4.13, 33.22], [3.24, 0.28, 33.1], [0.02, 0.67, 32.3], [3.83, 1.94, 31.08], [4.63, 4.57, 30.94], [2.05, 0.31, 29.98], [1.57, 2.87, 29.93], [3.09, 1.82, 29.36], [0.64, 4.41, 29.24], [3.98, 3.37, 28.68], [4.5, 0.73, 28.61], [2.36, 1.74, 27.54], [1.38, 4.27, 27.55], [2.39, 0.29, 26.3], [0.67, 0.91, 25.78]], "largest_force_eV_per_A": 0.037}, "notes_on_the_results": {"warnings": ["Te₂O₅'s bare levels, and so the dipole, are those of its partly filled plane, and may be far from a real surface's. So may the line-up, where the crystals hardly bond."]}, "run_times": ["structure search with the learned potential PET-MAD and D3 (82 atoms): 267 s on 16 vCPUs (AMD EPYC).", "r²SCAN+rVV10 potentials and edges of a bulk crystal in our DFT code, 2 runs (10 to 14 atoms): 12 to 13 s each on 16 vCPUs (AMD EPYC).", "HSE06 band edges of a bulk crystal in our DFT code, 2 runs (10 to 14 atoms): 7 to 17 s each on 16 vCPUs (AMD EPYC).", "r²SCAN+rVV10 relaxation of a slab in our DFT code, 3 runs (40 to 82 atoms): 33 to 132 s each on 16 vCPUs (AMD EPYC).", "r²SCAN+rVV10 single point of a slab in our DFT code, 3 runs (40 to 82 atoms): 14 to 157 s each on 16 vCPUs (Intel Xeon)."]}